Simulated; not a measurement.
{"film": "amorphous In–Zn oxide (In:Zn = 1:5)", "defect": "an oxygen vacancy", "series": "Oxygen vacancies in amorphous In–Zn oxide (In:Zn = 1:5), from site to site", "method": "Plane-wave PAW DFT in our DFT code, at the one k-point (¼, ¼, ¼) and at the film's own fixed lattice. r²SCAN found the structures, with the middle of a smooth cutoff at 330 eV in the searches and then at 540 eV. HSE06, DD-PBE0 and HISS are single points at those structures, at 510 eV. DD-PBE0 has 1/ε∞ = 0.253 of exact exchange, by the film's calculated ε∞, and HISS is a double range-separated hybrid. An even number of electrons was relaxed without spin, and then tested for a lower magnetic state in r²SCAN, but in the hybrids only at saddles with a narrow gap. \"HSE06, relaxed\" is no single point, but has each structure converged again in HSE06. At each charge DFT relaxed starting structures about the site, and for a full shell that stayed there a learned potential proposed more. The lowest form at the site was taken, which needn't be the lowest in the cell. Where hops were searched, it then settled, step by step, into any lower minimum that it reaches with its electrons kept, either over less than 0.2 eV or, if that minimum is no hop away, by a way no higher than its lowest hop. Values are for the settled form unless they say otherwise. A vacancy lies at that O site of the perfect film which is left over when all O are matched to those by the least movement, so it can move while trapped electrons stay on some of the same metals. An ionised one often settles at another site, and its main level then includes that move. Annealing, which wasn't done, would let an ionised one find lower sites and the glass close up further about it, and so raise its levels. A hop moves an O or H by over 1.5 Å to another site, or changes what an H is bonded to. It keeps any trapped electrons at every minimum and saddle on its way, and in r²SCAN has a barrier back of at least 0.15 eV. Its barrier is r²SCAN's highest saddle over the start, with no zero-point energy or correction for images. Where it has several, those within 0.1 eV of that one were tested too, and some lower ones, as where its prefactor is large. Its rate adds the waiting time over any of them that lengthens the wait by a quarter or more in some method. An untested one may still be the slowest. A rate is along that one way, and counts no time in any minimum but the start. A hop's end may fall further. A single hop may be undone, so these aren't the activation energies of diffusion. Climbing-image nudged elastic bands (NEBs) ran towards the likeliest neighbouring minima. A saddle was sought at each hump, and any that converged was relaxed down both sides, until saddles, or NEBs with no hump, joined the two ends, or a few rounds had run. The lowest hops found are given, with each sort of end in turn. Rates are from harmonic transition-state theory with quantum modes and no thermal expansion, times Skodje and Truhlar's tunnelling factor for a parabolic barrier. A prefactor is one saddle's rate divided by exp(−barrier/kT), so it includes the zero-point energy, which the barrier leaves out. Every method's rate has r²SCAN's prefactor, in which any other mode within 15 cm⁻¹ of zero counts as 15. The modes are the whole cell's, at the lower cutoff. Structures and charges are r²SCAN's. In, Ga and Zn count as bonded to O within 2.65, 2.35 and 2.5 Å, and to H within 2.45, 2.2 and 2.25. A bond to O is broken or made if it passes that by 0.15 Å on both sides. Coordinates are in Å from the O, the vacant site, the H or the middle of two H.", "film's_making": "The film is modelled by 6 cubic, periodic and stoichiometric cells of 150 atoms, with no surface and no hydrogen of their own. A learned potential cooled each from a melt, at 30 K/ps from 1,900 to 700 K, at no pressure. Most compositions were cooled more slowly, but those like this one then tend to crystallise. 2 more of this film's cells were dropped for beginning to crystallise. r²SCAN relaxed the cells to zero pressure, though a cube keeps a shear stress of about 1 GPa, and aged them: it put a vacancy (neutral, and +2) or a proton at each O, or a hydride beside each metal atom, relaxed, undid that and relaxed again, and kept any form that was over 0.04 eV lower with no O–O or metal–metal bond. A wider search can still find lower ones. A sputtered or ALD film isn't made so, and its structure may differ.", "known_errors": "At 34 sites r²SCAN's search was repeated with twice the effort and another seed. Of their 50 lowest barriers, 37 stayed within 0.05 eV. The rest moved by a median of 24%, and three several-fold, mostly as the defect began in another form. At the full cutoff and with opposite finite differences, 12 hops' r²SCAN prefactors moved by 0.08 of a decade (root mean square; 20%), but the harmonic approximation itself wasn't tested. Converged again in cells eight times as large, in r²SCAN at the lower cutoff, 61 barriers moved by 0.10 eV (root mean square; 12% of their mean), and most where the defect rearranges the film widely. Nine more had saddles whose filled level lay over r²SCAN's conduction edge or within 0.3 eV of it, and at least four of those ionised. Even with their electrons kept at the defect, the nine fell by 25% on average (17% in HSE06 at those structures), and two by over 75%. At the same structures, 31 r²SCAN barriers differed in VASP by 0.05 eV (root mean square; 6%). Against the RPA at the same structures, 36 barriers of defects with H were on average 12% lower in r²SCAN, and 7 to 8% in HSE06 and DD-PBE0, while HISS's scattered by 12%. For 24 of bare vacancies, the root mean square difference was 5% in HSE06 and DD-PBE0, 10% in r²SCAN and 14% in HISS. ", "lab_check": "We found no measured barrier or rate that is known to be this defect's, so these values are unchecked. Models of films' anneals and transistors' drift that were built on like calculations have missed their tests against measurements.", "cell": {"atoms": "In12 Zn60 O78", "side_Å": 12.31, "film's_density_g/cm³": 5.92}, "site": "cell 1, site 129 (Zn4), an O that was chosen at random, apart from its cell's others", "charges": [{"charge": "+2", "start": {"vacant_O_site_in_the_perfect_film": {"its_metals_(and_how_many_O_each_has)": "Zn at 1.95 Å (4 O), Zn at 1.97 Å (5 O), Zn at 2.00 Å (4 O), Zn at 2.03 Å (4 O)", "Bader_charge_e": -1.25, "electron's_potential_energy_over_the_mean_at_O_eV": -0.26}}, "search": "12 relaxations at neighbouring places, 15 NEBs and 18 saddles", "hops": [{"hop": "the vacancy moves", "saddles_on_the_way": 1, "film's_change": {"furthest_move": "O by 2.04 Å", "move_over_0.5_Å": "1 O and 3 Zn", "bonds_broken": "3 Zn–O", "bonds_made": "4 Zn–O"}, "saddle": {"its_unstable_mode_moves_most": "O", "moving_O's_metals": "Zn at 1.93 Å (4 O), Zn at 2.06 Å (4 O), Zn at 2.18 Å (4 O), Zn at 2.27 Å (4 O)", "atoms_within_3.5_Å_of_the_moving_O_xyz": "O 0.00 0.00 0.00; Zn 1.53 0.20 1.15; Zn -0.31 1.13 -1.69; Zn 0.57 -1.64 -1.31; Zn -0.62 -1.74 1.32; Zn -2.15 1.16 0.60; O -0.87 -0.65 -2.39; O 1.25 -1.66 1.84; O -1.44 2.39 -0.68; O -0.48 -2.93 -0.27; Zn -2.30 -1.41 -1.37; O -3.21 -0.32 -0.14; O 1.72 2.04 1.94; O 3.33 -0.31 0.47; Zn 1.92 2.84 0.17", "imaginary_wavenumber_cm⁻¹": 93}, "end": {"metals_about_the_emptied_site": "Zn4"}, "end_over_the_start_eV": {"r²SCAN": 0.16, "HSE06": 0.2, "DD-PBE0": 0.2, "HISS": 0.24, "HSE06, relaxed": 0.18}, "barrier_eV": {"r²SCAN": 0.42, "HSE06": 0.44, "DD-PBE0": 0.44, "HISS": 0.52, "HSE06, relaxed": 0.43}, "barrier's_range_across_methods": {"eV": 0.1, "percent_of_their_mean": 22}, "zero-point_change_eV": -0.02, "rates": {"100 °C": {"prefactor_THz": 9.6, "log10_of_the_rate_per_second": {"r²SCAN": 7.3, "HSE06": 7.1, "DD-PBE0": 7.0, "HISS": 6.0, "HSE06, relaxed": 7.2}, "range_in_decades": 1.3}, "250 °C": {"prefactor_THz": 9.0, "log10_of_the_rate_per_second": {"r²SCAN": 8.9, "HSE06": 8.7, "DD-PBE0": 8.7, "HISS": 7.9, "HSE06, relaxed": 8.8}, "range_in_decades": 0.9}, "400 °C": {"prefactor_THz": 8.8, "log10_of_the_rate_per_second": {"r²SCAN": 9.8, "HSE06": 9.7, "DD-PBE0": 9.6, "HISS": 9.1, "HSE06, relaxed": 9.7}, "range_in_decades": 0.7}}}, {"hop": "the vacancy moves", "saddles_on_the_way": 1, "film's_change": {"furthest_move": "O by 2.55 Å", "move_over_0.5_Å": "2 O and 6 Zn", "bonds_broken": "6 Zn–O", "bonds_made": "6 Zn–O"}, "saddle": {"its_unstable_mode_moves_most": "O", "moving_O's_metals": "Zn at 1.82 Å (3 O), Zn at 1.84 Å (4 O), Zn at 2.05 Å (4 O), Zn at 2.47 Å (4 O)", "atoms_within_3.5_Å_of_the_moving_O_xyz": "O 0.00 0.00 0.00; Zn -1.56 -0.89 0.24; Zn 0.89 0.51 -1.53; Zn 0.57 1.61 1.12; Zn 1.27 -1.63 1.35; O 1.23 0.12 2.28; O 1.58 2.35 -0.67; O -1.31 -1.66 2.10; Zn -0.40 -0.45 3.27; O 2.82 0.01 -1.77", "imaginary_wavenumber_cm⁻¹": 83}, "end": {"metals_about_the_emptied_site": "Zn5"}, "end_over_the_start_eV": {"r²SCAN": 0.0, "HSE06": 0.07, "DD-PBE0": 0.07, "HISS": 0.15, "HSE06, relaxed": 0.06}, "barrier_eV": {"r²SCAN": 0.66, "HSE06": 0.68, "DD-PBE0": 0.68, "HISS": 0.69, "HSE06, relaxed": 0.68}, "barrier's_range_across_methods": {"eV": 0.04, "percent_of_their_mean": 5}, "zero-point_change_eV": 0.02, "rates": {"100 °C": {"prefactor_THz": 8.6, "log10_of_the_rate_per_second": {"r²SCAN": 4.0, "HSE06": 3.7, "DD-PBE0": 3.7, "HISS": 3.6, "HSE06, relaxed": 3.8}, "range_in_decades": 0.5}, "250 °C": {"prefactor_THz": 10.0, "log10_of_the_rate_per_second": {"r²SCAN": 6.7, "HSE06": 6.4, "DD-PBE0": 6.4, "HISS": 6.3, "HSE06, relaxed": 6.5}, "range_in_decades": 0.3}, "400 °C": {"prefactor_THz": 11.0, "log10_of_the_rate_per_second": {"r²SCAN": 8.1, "HSE06": 7.9, "DD-PBE0": 7.9, "HISS": 7.8, "HSE06, relaxed": 8.0}, "range_in_decades": 0.3}}}, {"hop": "the vacancy moves", "saddles_on_the_way": 2, "film's_change": {"furthest_move": "O by 2.75 Å", "move_over_0.5_Å": "4 O and 6 Zn", "bonds_broken": "7 Zn–O", "bonds_made": "1 In–O and 8 Zn–O"}, "saddle": {"its_unstable_mode_moves_most": "O", "moving_O's_metals": "Zn at 1.94 Å (4 O), Zn at 1.96 Å (4 O), Zn at 2.22 Å (4 O)", "atoms_within_3.5_Å_of_the_moving_O_xyz": "O 0.00 0.00 0.00; Zn -0.84 -0.12 -1.74; Zn 1.80 0.28 0.74; Zn -1.25 1.84 -0.08; Zn 0.39 -2.58 -0.20; O -2.57 0.71 -1.07; O 2.83 0.88 -0.96; O 1.63 1.70 2.06; Zn 0.02 1.31 2.92; Zn 2.69 -0.99 -1.52; O -0.20 1.04 -3.23; O 2.74 -1.28 1.75", "imaginary_wavenumber_cm⁻¹": 133}, "end": {"metals_about_the_emptied_site": "Zn3"}, "end_over_the_start_eV": {"r²SCAN": -0.31, "HSE06": -0.29, "DD-PBE0": -0.29, "HISS": -0.2, "HSE06, relaxed": -0.29}, "barrier_eV": {"r²SCAN": 0.66, "HSE06": 0.68, "DD-PBE0": 0.69, "HISS": 0.8, "HSE06, relaxed": 0.67}, "barrier's_range_across_methods": {"eV": 0.14, "percent_of_their_mean": 20}, "zero-point_change_eV": -0.05, "rates": {"100 °C": {"prefactor_THz": 51.0, "log10_of_the_rate_per_second": {"r²SCAN": 4.8, "HSE06": 4.5, "DD-PBE0": 4.4, "HISS": 2.9, "HSE06, relaxed": 4.6}, "range_in_decades": 1.9}, "250 °C": {"prefactor_THz": 44.0, "log10_of_the_rate_per_second": {"r²SCAN": 7.3, "HSE06": 7.1, "DD-PBE0": 7.0, "HISS": 5.9, "HSE06, relaxed": 7.2}, "range_in_decades": 1.3}, "400 °C": {"prefactor_THz": 42.0, "log10_of_the_rate_per_second": {"r²SCAN": 8.7, "HSE06": 8.5, "DD-PBE0": 8.5, "HISS": 7.6, "HSE06, relaxed": 8.6}, "range_in_decades": 1.0}}}]}, {"charge": "0", "start": {"vacant_O_site_in_the_perfect_film": {"its_metals_(and_how_many_O_each_has)": "Zn at 1.95 Å (4 O), Zn at 1.97 Å (5 O), Zn at 2.00 Å (4 O), Zn at 2.03 Å (4 O)", "Bader_charge_e": -1.25, "electron's_potential_energy_over_the_mean_at_O_eV": -0.26}, "trapped_electrons": {"of_the_highest_filled_level": "Zn with 2 O has 13% (and gains 0.55 e), Zn with 3 O has 10% (and gains 0.42 e), Zn with 3 O has 8% (and gains 0.29 e)", "closest_of_those_metals": "Zn–Zn at 2.47 Å, against 2.81 in the perfect film"}}, "search": "13 relaxations at neighbouring places, 19 NEBs and 17 saddles", "ionising": "It can give electrons to the conduction band. In r²SCAN the lowest such way found has its top 0.37 eV over the start. That is only an upper bound, and has no rate, since the band lies well over its true edge at this k-point.", "hops": "None with a converged saddle and its electrons trapped all the way was found within about 3.5 eV, which doesn't show that there is none."}], "note_on_the_runs": "A run of rough relaxations has up to four, with the time of all and the steps of the longest.", "run_times": ["rough r²SCAN relaxations of a search, in our DFT code, 7 runs (149 atoms): 53 to 639 s each on 4 vCPUs (AMD EPYC, Intel Xeon).", "rough r²SCAN bands, with their saddles and descents, in our DFT code, 33 runs (149 atoms): 78 to 3,496 s each on 8 vCPUs (AMD EPYC, Intel Xeon).", "r²SCAN saddle search and single point, in our DFT code, 4 runs (149 atoms): 192 to 548 s each on 8 vCPUs (AMD EPYC, Intel Xeon).", "single points in HSE06, DD-PBE0, HISS, with the search for lower states, in our DFT code, 5 runs (149 atoms): 610 to 822 s each on 16 vCPUs (AMD EPYC, Intel Xeon).", "HSE06 saddle search and single point, in our DFT code, 3 runs (149 atoms): 451 to 668 s each on 16 vCPUs (AMD EPYC).", "r²SCAN relaxation and single point, in our DFT code, 3 runs (149 atoms): 280 to 434 s each on 8 vCPUs (Intel Xeon).", "HSE06 relaxation and single point, in our DFT code, 3 runs (149 atoms): 305 to 445 s each on 16 vCPUs (AMD EPYC, Intel Xeon).", "the whole cell's rough r²SCAN force constants, by finite differences, in our DFT code, 3 runs (149 atoms): 8,009 to 9,896 s each on 4 vCPUs (AMD EPYC).", "single points in HSE06, DD-PBE0, HISS, with the search for lower states, in our DFT code (149 atoms): 40 s on one H100.", "the whole cell's rough r²SCAN force constants, by finite differences, in our DFT code (149 atoms): 157 s on one H100.", "rough r²SCAN bands, with their saddles and descents, in our DFT code (149 atoms): 449 s on 4 vCPUs (AMD EPYC)."]}